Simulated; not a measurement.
{"series": "Ordered monolayers: R = 11-hydroxyundecyl; bare Ni(111); 4.81 molecules per nm²", "what_changes": "the head", "about": "These values are gathered from the members' own records, and the series may have further members that aren't given here. A pair of members is compared in the methods that have both. The methods disagree on it if two put it in opposite orders, each by more than any stated margin, and it's otherwise too close to tell if one is within that margin. Signs are counted likewise. A percentage is null where the mean size is within the margin. Agreement between methods doesn't show that they're right.", "quantities": [{"quantity": "the energy of the equation, per molecule, in eV", "methods_and_checks": ["Plane-wave PAW DFT in VASP 6.6.1, at 0 K with no vibrations. rev-vdW-DF2 relaxed the structures, and r²SCAN+rVV10, optB88-vdW and BEEF-vdW are single points on those. These calculations missed our marks against measured monolayers, as their changes of work function are off by 69 to 87%, mostly too negative, and their energies are unchecked. A second, harder search of 55 random layers found a packing over 0.1 eV lower for 3 of them, by up to 0.3 eV (16%). It moved their changes of work function, which depend strongly on the packing, by about 0.14 eV (12%) on average, and by up to 1.6 eV."], "members": [{"member": "R–COOH → RCOO* + ½ H₂", "rev-vdW-DF2": -1.79, "r²SCAN+rVV10": -2.13, "optB88-vdW": -2.32, "BEEF-vdW": -1.32}, {"member": "R–PO(OH)₂ → RPO₃H* + ½ H₂", "rev-vdW-DF2": -2.42, "r²SCAN+rVV10": -2.81, "optB88-vdW": -2.93, "BEEF-vdW": -1.89}, {"member": "R–SH → RS* + ½ H₂", "rev-vdW-DF2": -2.59, "r²SCAN+rVV10": -2.75, "optB88-vdW": -2.93, "BEEF-vdW": -1.9}], "agreement": {"margin": 0.1, "all methods": {"on_each_member's_sign": {"agree": 3, "disagree": 0}, "on_each_pair's_order": {"agree": 2, "disagree": 0, "too_close_to_tell": 1}}, "r²SCAN+rVV10 against rev-vdW-DF2": {"on_each_member's_sign": {"agree": 3, "disagree": 0}, "on_each_pair's_order": {"agree": 2, "disagree": 0, "too_close_to_tell": 1}, "mean_difference": -0.297, "mean_absolute_difference_as_percent_of_the_mean_size": 13.1, "mean_absolute_difference_in_changes_between_members_as_percent_of_their_mean_size": 28.8}, "optB88-vdW against rev-vdW-DF2": {"on_each_member's_sign": {"agree": 3, "disagree": 0}, "on_each_pair's_order": {"agree": 2, "disagree": 0, "too_close_to_tell": 1}, "mean_difference": -0.46, "mean_absolute_difference_as_percent_of_the_mean_size": 20.3, "mean_absolute_difference_in_changes_between_members_as_percent_of_their_mean_size": 23.7}, "BEEF-vdW against rev-vdW-DF2": {"on_each_member's_sign": {"agree": 3, "disagree": 0}, "on_each_pair's_order": {"agree": 2, "disagree": 0, "too_close_to_tell": 1}, "mean_difference": 0.563, "mean_absolute_difference_as_percent_of_the_mean_size": 24.9, "mean_absolute_difference_in_changes_between_members_as_percent_of_their_mean_size": 27.5}}}, {"quantity": "the change of work function, in eV", "methods_and_checks": ["Plane-wave PAW DFT in VASP 6.6.1, at 0 K with no vibrations. rev-vdW-DF2 relaxed the structures, and r²SCAN+rVV10, optB88-vdW and BEEF-vdW are single points on those. These calculations missed our marks against measured monolayers, as their changes of work function are off by 69 to 87%, mostly too negative, and their energies are unchecked. A second, harder search of 55 random layers found a packing over 0.1 eV lower for 3 of them, by up to 0.3 eV (16%). It moved their changes of work function, which depend strongly on the packing, by about 0.14 eV (12%) on average, and by up to 1.6 eV."], "members": [{"member": "R–COOH → RCOO* + ½ H₂", "rev-vdW-DF2": -2.23, "r²SCAN+rVV10": -2.11, "optB88-vdW": -2.16, "BEEF-vdW": -2.0}, {"member": "R–PO(OH)₂ → RPO₃H* + ½ H₂", "rev-vdW-DF2": -0.7, "r²SCAN+rVV10": -0.6, "optB88-vdW": -0.63, "BEEF-vdW": -0.49}, {"member": "R–SH → RS* + ½ H₂", "rev-vdW-DF2": -2.65, "r²SCAN+rVV10": -2.54, "optB88-vdW": -2.59, "BEEF-vdW": -2.44}], "agreement": {"margin": 0.3, "all methods": {"on_each_member's_sign": {"agree": 3, "disagree": 0}, "on_each_pair's_order": {"agree": 3, "disagree": 0}}, "r²SCAN+rVV10 against rev-vdW-DF2": {"on_each_member's_sign": {"agree": 3, "disagree": 0}, "on_each_pair's_order": {"agree": 3, "disagree": 0}, "mean_difference": 0.11, "mean_absolute_difference_as_percent_of_the_mean_size": 5.9, "mean_absolute_difference_in_changes_between_members_as_percent_of_their_mean_size": 1.0}, "optB88-vdW against rev-vdW-DF2": {"on_each_member's_sign": {"agree": 3, "disagree": 0}, "on_each_pair's_order": {"agree": 3, "disagree": 0}, "mean_difference": 0.0667, "mean_absolute_difference_as_percent_of_the_mean_size": 3.6, "mean_absolute_difference_in_changes_between_members_as_percent_of_their_mean_size": 0.5}, "BEEF-vdW against rev-vdW-DF2": {"on_each_member's_sign": {"agree": 3, "disagree": 0}, "on_each_pair's_order": {"agree": 3, "disagree": 0}, "mean_difference": 0.217, "mean_absolute_difference_as_percent_of_the_mean_size": 11.6, "mean_absolute_difference_in_changes_between_members_as_percent_of_their_mean_size": 1.0}}}]}